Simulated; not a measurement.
{"formula": "Fr2NaAcF6", "space_group": "Fm-3m", "property": "effective masses", "method": {"name": "r²SCAN without spin–orbit coupling or phonons, as the bare bands' conductivity masses, averaged over each edge's carriers at 300 K", "program": "The DFT code and BoltzTraP2 26.3.1"}, "notes": ["The distance to the next band is the least at one k-point, among the states within 0.1 eV of the edge.", "Spin–orbit coupling on its heavy atoms can change the masses markedly.", "Coordinates of k are in the reciprocal axes of the conventional cell.", "The remaining notes are on the crystal's structure and ground state.", "Nearly all the compounds of Fr from which the hull is built are copies of like elements' compounds, so a missing competing phase is likelier than usual.", "The gap of a halide in r²SCAN is typically 25 to 35% too narrow, by our tests.", "With spin–orbit coupling a gap in r²SCAN is usually too narrow, so it needn't be nearer the real one than the gap without."], "caution": "Some of these results are doubtful; see the notes after them.", "values": {"electron_mass_mₑ": 0.4, "electron_density_of_states_mass_mₑ": 0.4, "effective_density_of_conduction_states_at_300_K_per_cm3": 6.3e+18, "conduction_bottom_at": "Γ", "distance_to_the_next_conduction_band_eV": 1.66, "hole_mass_mₑ": 13, "hole_density_of_states_mass_mₑ": 34, "effective_density_of_valence_states_at_300_K_per_cm3": 5e+21, "valence_top_at": "near k = (0.59, 0.59, 0)", "distance_to_the_next_valence_band_eV": 0.0}, "structure": {"cell": {"a": 9.458}, "sites": [["Fr", "8c", 0.25, 0.25, 0.25], ["Na", "4a", 0, 0, 0], ["Ac", "4b", 0.5, 0.5, 0.5], ["F", "24e", 0.246, 0, 0]], "relaxed_in": "r²SCAN", "starting_structure": "a guess, made by putting other elements into another crystal's structure, with its cell estimated from like compounds, by learned potentials and a fit to DFT's volumes"}, "ground_state": {"method": "r²SCAN", "program": "dft", "energy_above_hull_meV_per_atom": 36, "magnetic_order": "none"}, "notes_on_the_results": {"on_the_method": {"known_error": "We have no test on bands as narrow as its holes', whose masses depend strongly on the functional, and whose real carriers often hop as small polarons, while in our tests the electrons' masses of 12 semiconductors were 8% off HSE06's."}}, "run_times": {"this_property": ["r²SCAN single point with band energies, 5 runs (10 atoms, 4×4×4 k-mesh): from 13 s (bands at 1 k-point) to 35 s (bands at 96 k-points) on 4 vCPUs (Intel Xeon), summing to 1.9 min.", "r²SCAN single point with band energies, 2 runs (10 atoms, 4×4×4 k-mesh, bands at 320 k-points): 11 to 36 s each on 16 vCPUs.", "BoltzTraP2, band interpolation and Boltzmann transport (10 atoms, 10 bands, 169 irreducible k-points): 9 s on 4 vCPUs (Intel Xeon).", "Together these used 21 vCPU-minutes."]}}